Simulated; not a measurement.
{"title": "Diffusion of In through θ-TaN, as an interstitial", "series": ["Guests in θ-TaN, between the sites", "In in conducting nitrides, between the sites"], "method": "Plane-wave PAW DFT in our DFT code, in a neutral periodic cell of the ideal crystal, of fixed size, at 0 K, with no zero-point energy or spin–orbit coupling. The learned potentials PET-MAD-S 1.6 and PET-OMat-S 1.0 proposed starting structures, and give none of the values. r²SCAN relaxed them with quicker settings: a 2×2×2 k-mesh, a smearing of 0.2 eV, coarser grids, larger cores for a host's late metals, and plane waves that fade out around 390 eV. r²SCAN's energies are single points at those structures, on a 6×6×6 mesh (interpolated from a coarser one) with that cutoff at 510 eV and a search for lower electronic and magnetic states, and are extrapolated from a smearing of 0.1 eV to none. PBEsol, RPBE and optB86b-vdW gave single points on the coarse mesh, with spin only where r²SCAN has moments and with those structures stretched to each one's own lattice, and take r²SCAN's correction for the mesh. Tantalum has 13 valence electrons.", "search": "As the barrier was high, each potential led a search of its own. In the one that is kept, the potential found 24 forms and tried 212 paths between them. Over both, r²SCAN made 95 relaxations, screened the saddles that could matter by single points, and made 97 climbing-image elastic bands, from bent starts. No saddle's vibrations were calculated. The search lets the guest push out a host atom that stays near, but adds no other defect to the ideal crystal. This is diffusion through the perfect lattice, while in a real film grain boundaries are often much faster.", "definitions": "The migration barrier is the highest saddle of the lowest path found on which the guest can travel without end, over the defect's lowest form. The highest saddle over the guest's own element is the solution energy plus the barrier. The guest comes from body-centred tetragonal In. A relaxation volume is by how much the defect would swell the crystal at a fixed shape (which the bulk modulus also assumes), and directions are on the conventional cell's three axes.", "known_errors": "Interstitials' barriers in compounds haven't been checked against measurements. In tests, a final mesh 1.6 times as dense moved 9 barriers by 0.01 eV on average (0.4% of their size, and 0.03 eV at most), and 21 vacancies' formation energies by 0.03 eV on average (1.4% of their size, and 0.13 eV at most). Cells of twice the size moved 14 barriers by 0.09 eV on average (3.0% of their size, and 0.39 eV at most), and 12 vacancies' formation energies by 0.07 eV on average (2.3% of their size, and 0.29 eV at most). VASP in our DFT code's place moved 7 barriers by 0.01 eV on average (0.3% of their size, and 0.02 eV at most), and 4 vacancies' formation energies by 0.01 eV on average (0.3% of their size, and 0.02 eV at most). The search can miss a lower path or form. Of 53 routes that a test searched again, twice as hard and with other potentials, 4 ended with a saddle or a resting form over 0.1 eV lower, and 2 with one that much higher, by up to 23% of the barrier. ", "host": {"name": "θ-TaN", "structure": "WC type", "space_group": "P-6m2 (187)", "r²SCAN lattice constants, Å": [2.936, 2.936, 2.885], "r²SCAN bulk modulus, GPa": 357, "supercell": "128 sites, at least 11.54 Å from their images", "formation energy, eV per atom": {"r²SCAN": -1.33, "PBEsol": -1.33, "optB86b-vdW": -1.33}, "r²SCAN mean Bader charges, e": {"Ta": 1.66, "N": -1.66}, "r²SCAN chemical potentials, in eV from the pure elements'": {"Ta-rich": {"Ta": 0.0, "N": -2.65}, "N-rich": {"Ta": -2.65, "N": 0.0}}}, "values": {"migration barrier, eV": {"r²SCAN": 3.82, "PBEsol": 3.52, "optB86b-vdW": 3.5}, "solution energy, eV": {"r²SCAN": 15.55, "PBEsol": 15.14, "optB86b-vdW": 15.07}, "highest saddle over the guest's own element, eV": {"r²SCAN": 19.37, "PBEsol": 18.66, "optB86b-vdW": 18.57}, "directions": "That barrier is for travel within the (0 0 1) plane or any equivalent.", "migration barrier in all three dimensions (an upper bound), eV": {"PBEsol": 3.88, "optB86b-vdW": 3.81}, "with the guest never resting on a host atom's site": {"migration barrier from that form, eV": {"r²SCAN": 3.27, "PBEsol": 3.07, "optB86b-vdW": 3.04}}}, "the highest saddle, in r²SCAN": {"on a hop in which": "the guest moves 1.72 Å, an atom of Ta moves 1.54 Å and an atom of Ta moves 1.1 Å", "guest's nearest atoms' distances, Å": {"N": [1.98, 1.98, 2.19], "Ta": [2.4, 2.42, 2.46, 2.46]}, "guest's Bader charge, e": 0.28, "guest's Bader volume, Å³": 12.3, "guest's moment, μB": 0.04, "relaxation volume, Å³": 28.7, "atoms around the guest (x y z from it, Å)": "N 0.56 -1.86 0.36; N -1.33 1.41 0.37; N 1.88 1.09 0.26; Ta -1.46 -0.84 -1.71; Ta -1.34 -0.77 1.86; Ta 1.95 -0.76 -1.29; Ta 0.31 2.07 -1.29; Ta 1.84 -0.74 1.75; Ta 0.27 1.97 1.75; N -2.69 -1.55 0.25; N 0.34 -1.54 -2.71; N -1.16 1.06 -2.72; N 1.78 1.03 -2.66; Ta 0.29 -3.26 -1.21; Ta -2.68 1.88 -1.21"}, "path": {"about": "Energies here are r²SCAN's with the quicker settings, over form A, which is the lowest with the final ones. These hops can be repeated without end, and each round advances the guest by 2.94 Å along [1 1 0] on average.", "forms": {"A": {"energy, eV": 0.0, "form": "The guest is on a site of N, 0.38 Å from its centre. Empty or shared sites: Ta (1.9 Å from the guest), Ta (2.2 Å from the guest), Ta (4.3 Å from the guest), Ta (4.8 Å from the guest). An atom of N (2.1 Å from the guest) lies off the sites, 2.04 Å from an atom of Ta. An atom of Ta (2.4 Å from the guest) lies off the sites, 1.95 Å from an atom of N. An atom of Ta (2.9 Å from the guest) lies off the sites, 2.0 Å from an atom of N. An atom of Ta (3.5 Å from the guest) lies off the sites, 2.01 Å from an atom of N. An atom of Ta (5.6 Å from the guest) lies off the sites, 1.99 Å from an atom of N."}, "B": {"energy, eV": 0.56, "form": "The guest is on a site of Ta, 0.63 Å from its centre. Empty or shared site: Ta (3.5 Å from the guest). An atom of Ta (2.3 Å from the guest) lies off the sites, 2.01 Å from an atom of N. An atom of Ta (4.6 Å from the guest) lies off the sites, 1.92 Å from an atom of N."}, "C": {"energy, eV": 3.07, "form": "The guest lies off the sites, 1.44 Å from the nearest. Empty or shared site: N (1.4 Å from the guest). An atom of N lies off the sites, 1.98 Å from the guest."}, "D": {"energy, eV": 3.05, "form": "The guest lies off the sites, 1.69 Å from the nearest."}}, "hops": [{"from": "A", "to": "B", "in which": "an atom of N moves 2.03 Å, the guest moves 1.54 Å, an atom of Ta moves 1.47 Å and an atom of Ta moves 1.03 Å", "top, eV": null, "note": "Its top wasn't converged in DFT, but was judged to lie below the highest."}, {"from": "B", "to": "C", "in which": "the guest moves 1.72 Å, an atom of Ta moves 1.54 Å and an atom of Ta moves 1.1 Å", "top, eV": 3.8}, {"from": "C", "to": "D", "in which": "an atom of N moves 0.65 Å", "top, eV": 3.13}, {"from": "D", "to": "C", "in which": "an atom of N moves 0.65 Å", "top, eV": 3.13}, {"from": "C", "to": "B", "in which": "the guest moves 1.72 Å, an atom of Ta moves 1.54 Å and an atom of Ta moves 1.1 Å", "top, eV": 3.8}, {"from": "B", "to": "A", "in which": "an atom of N moves 2.03 Å, the guest moves 1.54 Å, an atom of Ta moves 1.47 Å and an atom of Ta moves 1.03 Å", "top, eV": null, "note": "Its top wasn't converged in DFT, but was judged to lie below the highest."}]}, "run_times": ["r²SCAN relaxation of the perfect supercell, in our DFT code (128 atoms): 56 s on 16 vCPUs (AMD EPYC).", "r²SCAN single points at the full cutoff, on the fine mesh with a search for lower electronic states, and on the coarse mesh, in our DFT code (128 atoms): 532 s on 16 vCPUs (AMD EPYC).", "single points in PBEsol, RPBE, optB86b-vdW, in our DFT code (128 atoms): 117 s on 8 vCPUs (AMD EPYC).", "relaxations of a reference crystal or molecule in each functional, in our DFT code, 8 runs (1 to 2 atoms): 5 to 23 s each on 8 vCPUs (AMD EPYC).", "a search for forms and paths with the learned potential PET-OMat-S 1.0, which only proposes structures, 2 runs (129 atoms): 3,057 to 3,217 s each on 8 vCPUs (AMD EPYC, Intel Xeon).", "a stretch of the search for the lowest path, which is many r²SCAN relaxations and elastic bands, in our DFT code, 2 runs (129 atoms): 1,388 to 1,940 s each on one H100.", "a search for forms and paths with the learned potential PET-MAD-S 1.6, which only proposes structures (129 atoms): 5,758 s on 8 vCPUs (Intel Xeon).", "r²SCAN single points at the full cutoff, on the fine mesh with a search for lower electronic states, and on the coarse mesh, in our DFT code, 6 runs (129 atoms): 33 to 55 s each on one H100.", "single points in PBEsol, RPBE, optB86b-vdW, in our DFT code (129 atoms): 63 s on one H100."]}